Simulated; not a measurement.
{"subject": "a clean grain boundary", "material": "RhAl (CsCl type)", "boundary": "Σ43 (335)[1-10] symmetric tilt boundary", "method": "Plane-wave PAW DFT in our DFT code, at 0 K, without vibrations or spin–orbit coupling. The cell is a periodic bicrystal of 108 atoms, with two equivalent boundaries about 13 Å apart. r²SCAN relaxed its atoms (to 0.01 eV/Å, from a shaken start in place of the program's test for saddles) and its third vector, with the other two held at r²SCAN's bulk lattice. The boundary's energy is the bicrystal's excess over the perfect crystal, on the same k-points in the plane. The work of separation is the energy to part one boundary into two faces in the same repeat, so it has no plastic work and no larger reconstruction. The faces are as the cut leaves them, and may keep part of the boundary. r²SCAN relaxed the faces on a coarser mesh, and their energy is on the bicrystal's. The values in PBEsol and RPBE are single points on r²SCAN's structures, scaled evenly to each method's own bulk volume. The bicrystal's mesh has 64 k-points, a Gaussian smearing of 0.15 eV is extrapolated to none, and the smooth cutoff's middle is 450 eV in r²SCAN, 450 eV in PBEsol and 450 eV in RPBE. The search for lower electronic states was on for these energies.", "search": "Potentials only proposed the structures. 326 trials, many with annealing, varied the grains' slide and the boundary's number of atoms, in repeats of up to 2 coincidence cells, at the crystal's own composition. Most ran on the learned potential NEP89, and the learned potential PET-MAD ranked the best. The first two searches, which were independent, ended on the same energy. r²SCAN relaxed 4 candidates, and this is the lowest that ended soundly, or the simplest within 0.003 J/m² plus 0.7% of it. The cut is the weakest that the potential found among 93 flat and wavy ones, with the two weakest compared in r²SCAN.", "lab_check": "Our energies of conducting compounds' boundaries have no lab check, as we found no usable measurement.", "our_tests": "These are of samples from all our crystals. Of 62 boundaries searched again, about three times as long and from other seeds, 4 fell by 3 to 5% in energy and no other by over 1%. In 30, grains 1.7 times as thick changed the energy by 1.3% on average (at most 6.5%), and the excess volume by 0.03 Å (10% of its mean). Relaxing 13 again, with no symmetry and the program's own tolerances and test for saddles, left 12 within 0.5%, while one grain of the other transformed. On six, VASP's r²SCAN was within 3% of our DFT code's in the work of separation, and in the energy within 4%, or 0.003 J/m² for a twin of 0.02.", "doubts": ["Its work of separation is an upper bound, as a larger repeat or a further search may find a weaker cut."], "geometry": {"relation": "The upper grain is the lower one turned by 180° about the boundary's normal.", "disorientation_deg": 60.8, "lower_grain's_directions": {"x": "[1-10]", "y": "[55-6]"}, "r²SCAN_lattice_constants_A": [2.979, 2.979, 2.979], "in_series": ["symmetric tilt about [1-10], at 80.6° (the tilt angle, which is 0° on (001))"]}, "boundary_energy_J_m2": {"r²SCAN": 1.456, "PBEsol": 1.42, "RPBE": 1.239}, "work_of_separation_J_m2": {"r²SCAN": 3.28, "PBEsol": 3.48, "RPBE": 2.66}, "agreement": "The methods agree on the sign of the boundary's energy, and span 15% of r²SCAN's value. The methods agree on the sign of the work of separation, and span 25% of r²SCAN's value.", "r²SCAN_form": {"about": "A bond joins unlike atoms within 3.22 Å, so any between like atoms go uncounted. An atom is disturbed if its nearest shells, of twelve or more atoms, lie, as a root mean square, over a tenth of the shortest bond from their places in either grain. A hole's radius is the distance from its middle to the nearest nucleus. Counts are for one boundary.", "excess_volume_A3_per_A2": 0.33, "repeat_in_coincidence_cells": 1, "repeat's_area_A2": 58.2, "the_boundary's_plane_is": "a mirror", "disturbed_atoms_per_nm2": 29.2, "net_bonds_missing_per_nm2": 10.3, "bonds_cut_in_separation_per_nm2": 27.5, "shortest_distances_A": {"bicrystal": {"Al–Al": 2.41, "Al–Rh": 2.42, "Rh–Rh": 2.69}, "bulk": {"Al–Al": 2.98, "Al–Rh": 2.58, "Rh–Rh": 2.98}}, "roomiest_hole's_radius_A": {"bicrystal": 2.21, "bulk": 1.67}}, "r²SCAN_sites": {"about": "The 12 most disturbed of the boundary's unlike sites, and then the bulk's.", "columns": ["element", "height_over_the_boundary_A", "in_each_repeat", "bonds", "shortest_bond_A", "mean_bond_A", "voronoi_volume_A3"], "rows": [["Rh", 0.0, 1, 9, 2.7, 2.81, 17.3], ["Rh", 0.0, 1, 7, 2.48, 2.55, 13.8], ["Al", 0.0, 1, 8, 2.62, 2.7, 15.2], ["Rh", 0.0, 1, 8, 2.58, 2.64, 14.3], ["Al", 0.0, 1, 8, 2.5, 2.62, 13.8], ["Al", 1.2, 2, 7, 2.42, 2.56, 12.9], ["Al", 1.45, 2, 7, 2.55, 2.67, 15.2], ["Rh", 1.42, 2, 7, 2.52, 2.61, 14.2], ["Rh", 1.34, 2, 7, 2.45, 2.57, 13.3], ["Al", 1.35, 2, 7, 2.56, 2.6, 13.8], ["Rh", 2.07, 2, 7, 2.5, 2.54, 14.2], ["Al", 3.02, 2, 8, 2.5, 2.64, 13.6], ["Rh", "bulk", null, 8, 2.58, 2.58, 13.2], ["Al", "bulk", null, 8, 2.58, 2.58, 13.2]]}, "r²SCAN_other_forms": [{"repeat_in_coincidence_cells": 2, "boundary_energy_J_m2": 1.5, "excess_volume_A3_per_A2": 0.37}, {"repeat_in_coincidence_cells": 1, "boundary_energy_J_m2": 1.526, "excess_volume_A3_per_A2": 0.35}], "r²SCAN_structure": {"about": "The relaxed bicrystal, in Cartesian Å. One boundary lies at z = 12.59, and the other at about 0.", "cell": [[4.212, 0.0, 0.0], [2.106, 13.811, 0.0], [0.0, 0.0, 25.185]], "atoms": ["Al 3.16 9.19 0.00", "Al 3.16 3.99 0.00", "Rh 3.16 11.89 0.00", "Rh 3.16 6.57 0.00", "Rh 3.16 1.49 0.00", "Al 1.05 0.55 1.20", "Rh 1.05 3.09 1.34", "Al 1.05 5.67 1.35", "Rh 5.27 8.23 1.42", "Al 5.27 10.86 1.45", "Rh 5.27 13.33 2.07", "Al 3.16 2.15 2.39", "Rh 3.16 4.73 2.50", "Al 3.16 7.29 2.54", "Rh 3.16 9.86 2.65", "Al 3.16 12.34 3.02", "Rh 1.05 1.16 3.54", "Al 1.05 3.76 3.70", "Rh 1.05 6.30 3.83", "Al 5.27 8.85 3.86", "Rh 5.27 11.37 4.15", "Al 3.16 0.15 4.51", "Rh 3.16 2.78 4.83", "Al 3.16 5.34 4.99", "Rh 3.16 7.88 5.09", "Al 3.16 10.41 5.24", "Rh 3.16 12.99 5.60", "Al 1.05 1.81 5.96", "Rh 1.05 4.36 6.18", "Al 1.05 6.91 6.30", "Rh 5.27 9.45 6.41", "Al 5.27 12.00 6.63", "Rh 3.16 0.82 6.99", "Al 3.16 3.40 7.36", "Rh 3.16 5.93 7.50", "Al 3.16 8.47 7.60", "Rh 3.16 11.03 7.76", "Al 3.16 13.66 8.08", "Rh 1.05 2.44 8.44", "Al 1.05 4.96 8.73", "Rh 5.27 7.51 8.77", "Al 5.27 10.05 8.89", "Rh 5.27 12.65 9.05", "Al 3.16 1.47 9.58", "Rh 3.16 3.95 9.95", "Al 3.16 6.53 10.06", "Rh 3.16 9.08 10.09", "Al 3.16 11.66 10.20", "Rh 1.05 0.48 10.53", "Al 1.05 2.95 11.14", "Rh 1.05 5.58 11.18", "Al 5.27 8.14 11.25", "Rh 5.27 10.72 11.25", "Al 5.27 13.26 11.39", "Al 3.16 4.62 12.59", "Al 3.16 9.82 12.59", "Rh 3.16 1.92 12.59", "Rh 3.16 7.24 12.59", "Rh 3.16 12.32 12.59", "Al 5.27 13.26 13.80", "Rh 5.27 10.72 13.94", "Al 5.27 8.14 13.94", "Rh 1.05 5.58 14.01", "Al 1.05 2.95 14.04", "Rh 1.05 0.48 14.66", "Al 3.16 11.66 14.99", "Rh 3.16 9.08 15.10", "Al 3.16 6.53 15.13", "Rh 3.16 3.95 15.24", "Al 3.16 1.47 15.61", "Rh 5.27 12.65 16.14", "Al 5.27 10.05 16.29", "Rh 5.27 7.51 16.42", "Al 1.05 4.96 16.45", "Rh 1.05 2.44 16.74", "Al 3.16 13.66 17.10", "Rh 3.16 11.03 17.43", "Al 3.16 8.47 17.58", "Rh 3.16 5.93 17.68", "Al 3.16 3.40 17.83", "Rh 3.16 0.82 18.19", "Al 5.27 12.00 18.56", "Rh 5.27 9.45 18.77", "Al 1.05 6.91 18.89", "Rh 1.05 4.36 19.00", "Al 1.05 1.81 19.22", "Rh 3.16 12.99 19.58", "Al 3.16 10.41 19.95", "Rh 3.16 7.88 20.10", "Al 3.16 5.34 20.19", "Rh 3.16 2.78 20.35", "Al 3.16 0.15 20.67", "Rh 5.27 11.37 21.03", "Al 5.27 8.85 21.33", "Rh 1.05 6.30 21.36", "Al 1.05 3.76 21.49", "Rh 1.05 1.16 21.64", "Al 3.16 12.34 22.17", "Rh 3.16 9.86 22.54", "Al 3.16 7.29 22.65", "Rh 3.16 4.73 22.68", "Al 3.16 2.15 22.79", "Rh 5.27 13.33 23.12", "Al 5.27 10.86 23.74", "Rh 5.27 8.23 23.77", "Al 1.05 5.67 23.84", "Rh 1.05 3.09 23.84", "Al 1.05 0.55 23.98"]}, "run_times": ["search for the boundary's low forms, on the learned potential NEP89 (in LAMMPS) and the learned potential PET-MAD, 2 runs: 494 to 517 s each on 16 vCPUs (AMD EPYC).", "r²SCAN relaxation of the bulk, in our DFT code (2 atoms): 17 s on 16 vCPUs (AMD EPYC).", "r²SCAN relaxation of one form of the boundary, with single points of it and of the perfect crystal, in our DFT code, 3 runs (100 to 108 atoms): 274 to 315 s each on 16 vCPUs (AMD EPYC).", "r²SCAN relaxation of one form of the boundary, with single points of it and of the perfect crystal, in our DFT code (216 atoms): 530 s on 32 vCPUs (AMD EPYC).", "r²SCAN single points of the bicrystal and the perfect crystal, in our DFT code, 3 runs (100 to 216 atoms): 538 to 2,009 s each on 32 vCPUs (AMD EPYC).", "search for the weakest cut, on the learned potential PET-MAD (108 atoms): 60 s on 16 vCPUs (AMD EPYC).", "r²SCAN relaxation and single point of the cleaved cell, in our DFT code, 2 runs (108 atoms): 821 to 1,049 s each on 32 vCPUs (AMD EPYC, Intel Xeon).", "PBEsol relaxation of the bulk, in our DFT code (2 atoms): 13 s on 16 vCPUs (AMD EPYC).", "PBEsol single points of the bicrystal and the perfect crystal, in our DFT code (108 atoms): 464 s on 16 vCPUs (AMD EPYC).", "PBEsol single point of the cleaved cell, in our DFT code (108 atoms): 263 s on 32 vCPUs (AMD EPYC).", "RPBE relaxation of the bulk, in our DFT code (2 atoms): 14 s on 16 vCPUs (AMD EPYC).", "RPBE single points of the bicrystal and the perfect crystal, in our DFT code (108 atoms): 333 s on 16 vCPUs (AMD EPYC).", "RPBE single point of the cleaved cell, in our DFT code (108 atoms): 357 s on 32 vCPUs (Intel Xeon)."]}